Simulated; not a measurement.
{"material": "P6₃mc CdS(10-10) on C2/m As₂Te₃(100)", "family": "junctions of semiconductors and insulators", "design": {"substrate": "As2Te3", "film": "CdS", "fit": 1}, "method": "One abrupt interface between two stoichiometric slabs in vacuum, at 0 K, with the film strained to the substrate. Indices are on the axes of each space group's standard setting. Each crystal was relaxed beforehand in r²SCAN+rVV10 in VASP. The learned potential PET-MAD ranked its faces and endings, and with D3 chose the arrangement, and but for magnetic metals and some other magnets set the film's thinning and inner displacements and each slab's far face, which DFT holds as they are. r²SCAN+rVV10 in our DFT code (PAW, 480 eV, dipole correction) relaxed up to 6 Å on each side of the interface, and the same atoms of each slab alone, for up to three pairs of endings. The values are those of the pair with the highest work of separation less the cost of its two cuts, which is the potential's less what the bare slabs gain in DFT. Band edges are those of the unstrained bulk crystals in HSE06, plus any spin–orbit shift from r²SCAN in VASP, lined up by the atoms' potentials in each slab's middle, and followed to the interface along any field there.", "check_against_measurements": {"summary": "The valence offsets were compared with published measurements on 103 pairs, whatever face was measured, and the conduction offsets on 40, many of them derived from measured gaps. They were 0.91 and 0.93 eV off (root mean square). Half of the valence offsets were within 0.38 eV, but 19 missed by over 1 eV, and the worst by 3.9 eV. Sorted afterwards, those with a face that is said to be made neutral by a partly filled plane, or with a warning of a field, did no better than predicting no change, and those with a gap of over 6 eV were about 1.2 eV off. The work and the dipole are unchecked. About a fifth of the library was added after this comparison: most of its magnets, ordered alloys and semimetals, every crystal of over 24 atoms, and those with Pr, Nd or a noble gas.", "properties": {"valence offset": {"bar": "missed, with a mean error in a change of 0.92 eV, against a bar of 0.35 and 1.76 for predicting no change", "least_change_taken_as_resolved": "0.95 eV"}, "conduction offset": {"bar": "missed, with a mean error in a change of 0.70 eV, against a bar of 0.35 and 1.42 for predicting no change", "least_change_taken_as_resolved": "0.95 eV"}}}, "known_limit": "Our DFT code often warns that a k-mesh, which is shifted off Γ, lacks the crystal's symmetry. For 107 bulk crystals with that warning, the HSE06 gaps were within 0.1 eV of VASP's. Its effect on the slabs is untested.", "warnings": ["Spin–orbit coupling may close or invert As₂Te₃'s gap, which these edges don't allow for, so they may be out by a few tenths of an eV.", "Nothing tests how far the two crystals would react in time, or whether this interface could be grown. Other faces, endings or oxygen contents can give very different values."], "substrate": {"formula": "As2Te3", "space_group": "C2/m", "lattice_lengths_A": [14.653, 4.022, 10.022], "face": "(100)", "cells_in_the_ending": 1, "outer_planes_before_relaxing": "Te, AsTe at 1.3 Å, AsTe at 2.6 Å", "on_the_relaxed_bare_face": "each element's outermost atom lies at a depth of 0.0 Å for Te and 1.2 Å for As", "hse06_gap_eV": 0.67, "r2scan_rvv10_gap_without_spin_orbit_coupling_eV": 0.57, "spin_orbit_coupling_included": true, "bare_ionisation_energy_eV": 4.88, "bare_electron_affinity_eV": 4.22}, "film": {"formula": "CdS", "space_group": "P6_3mc", "lattice_lengths_A": [4.149, 4.149, 6.761], "face": "(10-10)", "cells_in_the_ending": 1, "outer_planes_before_relaxing": "CdS, CdS at 1.2 Å", "on_the_relaxed_bare_face": "each element's outermost atom lies at a depth of 0.0 Å for S and 0.8 Å for Cd", "note": "The lattice lengths are the unstrained crystal's, and the bare levels the strained film's.", "hse06_gap_eV": 2.19, "r2scan_rvv10_gap_without_spin_orbit_coupling_eV": 1.59, "spin_orbit_coupling_included": true, "bare_ionisation_energy_eV": 6.75, "bare_electron_affinity_eV": 4.56}, "fit": "3 cells of CdS(10-10) on 2 of As₂Te₃(100), with [1-210] along [010], in 80.6 Å² and 152 atoms; the film is strained by −1.2% and −3.1% in the plane and +2.7% along its normal", "values": {"valence_offset_eV": -1.19, "conduction_offset_eV": 0.34, "work_of_separation_J_per_m2": 0.25, "shortest_distance_across_A": 3.09, "interface_dipole_eV": 0.69, "alignment": "straddling (type I), with the lower conduction edge in As₂Te₃ and the higher valence edge in As₂Te₃"}, "standard_errors": {}, "definitions": {"valence_offset_eV": "The film's valence edge less the substrate's.", "conduction_offset_eV": "The film's conduction edge less the substrate's.", "work_of_separation_J_per_m2": "The energy to part the interface into two relaxed slabs, with the film still strained.", "shortest_distance_across_A": "The shortest distance between an atom of the substrate and one of the film.", "interface_dipole_eV": "How far joining raises the film's levels against the substrate's, from where a common vacuum level puts them."}, "search": ["the learned potential PET-MAD, with D3's dispersion, relaxed 32 placings, and has a work of separation of 0.27 J/m² for this one", "As₂Te₃ ends, before relaxing and in one cell of its face, in Te, AsTe at 1.3 Å, AsTe at 2.6 Å", "CdS ends, before relaxing and in one cell of its face, in CdS, CdS at 1.2 Å"], "other_endings": [], "bonding": "shortest distance across 3.09 Å (Cd–Te, the film's atom first); contacts within 1.17 times their covalent radii and 0.7 Å of both atoms' shortest: Cd–Te 1.2 per nm² at 3.09 Å", "structure": {"cell_A": [[4.022, 0.0, 0.0], [0.0, 20.045, 0.0], [0.0, 0.0, 64.0]], "symbols": "Te As Te As Te Te As Te As Te Te As Te As Te Te As Te As Te Te As Te As Te Te As Te As Te Te As Te As Te Te As Te As Te Te As Te As Te Te As Te As Te Te As Te As Te Te As Te As Te Te As Te As Te Te As Te As Te Te As Te As Te Te As Te As Te Cd S Cd S Cd S Cd S Cd S Cd S Cd S Cd S Cd S Cd S Cd S Cd S Cd S Cd S Cd S Cd S Cd S Cd S Cd S Cd S Cd S Cd S Cd S Cd S Cd S Cd S Cd S Cd S Cd S Cd S Cd S Cd S Cd S Cd S Cd S Cd S", "substrate_atoms": 80, "positions_from_the_learned_potential_A": [[2.01, 5.13, 6.75], [4.02, 6.5, 7.94], [4.01, 1.83, 8.16], [2.0, 3.48, 9.28], [2.0, 8.78, 9.59], [4.02, 5.36, 10.31], [4.01, 0.61, 10.62], [2.0, 2.27, 11.74], [2.01, 7.55, 11.92], [0.0, 8.96, 13.12], [4.02, 4.61, 14.11], [2.01, 6.02, 15.32], [2.01, 1.3, 15.5], [4.02, 2.95, 16.61], [4.02, 8.18, 16.88], [2.01, 4.8, 17.66], [2.01, 0.01, 17.93], [4.02, 1.66, 19.04], [4.02, 6.96, 19.22], [2.01, 8.37, 20.43], [2.01, 4.02, 21.42], [0.0, 5.43, 22.62], [4.02, 0.71, 22.8], [2.01, 2.36, 23.91], [2.01, 7.59, 24.18], [4.02, 4.21, 24.97], [0.0, 9.44, 25.24], [2.01, 1.07, 26.34], [2.01, 6.37, 26.52], [0.0, 7.78, 27.73], [4.02, 3.43, 28.72], [2.01, 4.78, 29.95], [1.99, 0.04, 30.27], [4.0, 1.74, 31.4], [0.06, 7.06, 31.51], [2.01, 3.62, 32.34], [2.08, 8.97, 32.49], [4.0, 0.51, 33.81], [0.13, 6.03, 33.92], [2.13, 7.56, 34.92], [2.01, 15.15, 6.75], [4.02, 16.53, 7.94], [4.01, 11.85, 8.16], [2.0, 13.51, 9.28], [2.0, 18.8, 9.59], [4.02, 15.39, 10.31], [4.01, 10.63, 10.62], [2.0, 12.29, 11.74], [2.01, 17.58, 11.92], [0.0, 18.98, 13.12], [4.02, 14.64, 14.11], [2.01, 16.04, 15.32], [2.01, 11.32, 15.5], [4.02, 12.97, 16.61], [4.02, 18.2, 16.88], [2.01, 14.82, 17.66], [2.01, 10.03, 17.93], [4.02, 11.68, 19.04], [4.02, 16.98, 19.22], [2.01, 18.39, 20.43], [2.01, 14.05, 21.42], [0.0, 15.45, 22.62], [4.02, 10.73, 22.8], [2.01, 12.38, 23.91], [2.01, 17.61, 24.18], [4.02, 14.23, 24.97], [0.0, 19.46, 25.24], [2.01, 11.09, 26.34], [2.01, 16.39, 26.52], [0.0, 17.8, 27.73], [4.02, 13.45, 28.72], [2.01, 14.85, 29.91], [2.02, 10.21, 29.96], [0.01, 11.75, 31.15], [3.99, 17.0, 31.6], [2.01, 13.6, 32.22], [1.96, 18.84, 32.66], [0.04, 10.59, 33.65], [3.95, 15.54, 33.81], [1.93, 16.83, 35.14], [0.72, 4.76, 56.43], [0.73, 9.19, 57.25], [2.74, 8.56, 55.91], [2.74, 6.0, 55.69], [2.73, 5.19, 53.28], [2.73, 9.35, 53.44], [0.72, 8.61, 52.1], [0.72, 6.07, 52.07], [0.72, 5.27, 49.67], [0.72, 9.41, 49.7], [2.73, 8.61, 48.41], [2.73, 6.07, 48.38], [2.73, 5.27, 45.98], [2.73, 9.41, 46.01], [0.72, 8.61, 44.72], [0.72, 6.07, 44.69], [0.72, 5.27, 42.29], [0.72, 9.41, 42.32], [2.73, 8.64, 41.05], [2.72, 6.09, 41.02], [2.54, 5.2, 38.67], [2.72, 9.44, 38.64], [0.71, 8.18, 37.91], [0.52, 5.81, 37.34], [0.72, 11.44, 56.43], [0.73, 15.88, 57.25], [2.74, 15.25, 55.91], [2.74, 12.68, 55.69], [2.73, 11.87, 53.28], [2.73, 16.03, 53.44], [0.72, 15.29, 52.1], [0.72, 12.75, 52.07], [0.72, 11.95, 49.67], [0.72, 16.09, 49.7], [2.73, 15.29, 48.41], [2.73, 12.75, 48.38], [2.73, 11.95, 45.98], [2.73, 16.09, 46.01], [0.72, 15.29, 44.72], [0.72, 12.75, 44.69], [0.72, 11.95, 42.29], [0.72, 16.09, 42.32], [2.73, 15.18, 41.1], [2.74, 12.66, 40.92], [2.83, 12.08, 38.4], [3.05, 15.98, 38.72], [1.06, 15.06, 37.49], [0.81, 12.66, 37.02], [0.72, 18.12, 56.43], [0.73, 2.51, 57.25], [2.74, 1.88, 55.91], [2.74, 19.37, 55.69], [2.73, 18.55, 53.28], [2.73, 2.67, 53.44], [0.72, 1.93, 52.1], [0.72, 19.43, 52.07], [0.72, 18.63, 49.67], [0.72, 2.72, 49.7], [2.73, 1.93, 48.41], [2.73, 19.43, 48.38], [2.73, 18.63, 45.98], [2.73, 2.72, 46.01], [0.72, 1.93, 44.72], [0.72, 19.43, 44.69], [0.72, 18.63, 42.29], [0.72, 2.72, 42.32], [2.73, 1.84, 41.13], [2.73, 19.38, 40.96], [2.7, 18.49, 38.55], [2.64, 2.65, 38.71], [0.63, 1.44, 37.96], [0.69, 19.21, 37.2]], "relaxed_positions_A": [[2.01, 5.13, 6.75], [4.02, 6.5, 7.94], [4.01, 1.83, 8.16], [2.0, 3.48, 9.28], [2.0, 8.78, 9.59], [4.02, 5.36, 10.31], [4.01, 0.61, 10.62], [2.0, 2.27, 11.74], [2.01, 7.55, 11.92], [0.0, 8.96, 13.12], [4.02, 4.61, 14.11], [2.01, 6.02, 15.32], [2.01, 1.3, 15.5], [4.02, 2.95, 16.61], [4.02, 8.18, 16.88], [2.01, 4.8, 17.66], [2.01, 0.01, 17.93], [4.02, 1.66, 19.04], [4.02, 6.96, 19.22], [2.01, 8.37, 20.43], [2.01, 4.02, 21.42], [0.0, 5.43, 22.62], [4.02, 0.71, 22.8], [2.01, 2.36, 23.91], [2.01, 7.59, 24.18], [4.02, 4.21, 24.97], [0.0, 9.44, 25.24], [2.01, 1.07, 26.34], [2.01, 6.37, 26.52], [0.0, 7.78, 27.73], [4.02, 3.43, 28.72], [2.01, 4.81, 29.96], [1.99, 0.04, 30.27], [4.0, 1.76, 31.36], [0.06, 7.06, 31.48], [2.01, 3.63, 32.32], [2.08, 8.95, 32.48], [3.99, 0.52, 33.75], [0.14, 6.01, 33.86], [2.15, 7.53, 34.89], [2.01, 15.15, 6.75], [4.02, 16.53, 7.94], [4.01, 11.85, 8.16], [2.0, 13.51, 9.28], [2.0, 18.8, 9.59], [4.02, 15.39, 10.31], [4.01, 10.63, 10.62], [2.0, 12.29, 11.74], [2.01, 17.58, 11.92], [0.0, 18.98, 13.12], [4.02, 14.64, 14.11], [2.01, 16.04, 15.32], [2.01, 11.32, 15.5], [4.02, 12.97, 16.61], [4.02, 18.2, 16.88], [2.01, 14.82, 17.66], [2.01, 10.03, 17.93], [4.02, 11.68, 19.04], [4.02, 16.98, 19.22], [2.01, 18.39, 20.43], [2.01, 14.05, 21.42], [0.0, 15.45, 22.62], [4.02, 10.73, 22.8], [2.01, 12.38, 23.91], [2.01, 17.61, 24.18], [4.02, 14.23, 24.97], [0.0, 19.46, 25.24], [2.01, 11.09, 26.34], [2.01, 16.39, 26.52], [0.0, 17.8, 27.73], [4.02, 13.45, 28.72], [2.01, 14.85, 29.93], [2.03, 10.21, 29.96], [0.01, 11.77, 31.12], [3.98, 17.0, 31.56], [2.0, 13.57, 32.23], [1.95, 18.85, 32.64], [0.05, 10.55, 33.63], [3.95, 15.54, 33.77], [1.93, 16.85, 35.11], [0.72, 4.75, 56.44], [0.73, 9.19, 57.27], [2.74, 8.56, 55.92], [2.73, 5.99, 55.71], [2.73, 5.18, 53.29], [2.73, 9.34, 53.45], [0.72, 8.6, 52.12], [0.72, 6.06, 52.08], [0.72, 5.26, 49.68], [0.72, 9.4, 49.72], [2.73, 8.6, 48.42], [2.73, 6.06, 48.39], [2.73, 5.26, 45.99], [2.73, 9.4, 46.03], [0.72, 8.6, 44.73], [0.72, 6.06, 44.7], [0.72, 5.26, 42.3], [0.72, 9.4, 42.34], [2.73, 8.64, 41.05], [2.72, 6.09, 41.04], [2.53, 5.2, 38.68], [2.71, 9.45, 38.64], [0.7, 8.17, 37.93], [0.51, 5.8, 37.36], [0.72, 11.43, 56.44], [0.73, 15.87, 57.27], [2.74, 15.24, 55.92], [2.73, 12.67, 55.71], [2.73, 11.86, 53.29], [2.73, 16.02, 53.45], [0.72, 15.28, 52.12], [0.72, 12.74, 52.08], [0.72, 11.94, 49.68], [0.72, 16.08, 49.72], [2.73, 15.28, 48.42], [2.73, 12.74, 48.39], [2.73, 11.94, 45.99], [2.73, 16.08, 46.03], [0.72, 15.28, 44.73], [0.72, 12.74, 44.7], [0.72, 11.94, 42.3], [0.72, 16.08, 42.34], [2.73, 15.18, 41.1], [2.73, 12.66, 40.94], [2.82, 12.08, 38.41], [3.05, 15.98, 38.73], [1.06, 15.06, 37.48], [0.81, 12.66, 37.03], [0.72, 18.11, 56.44], [0.73, 2.5, 57.27], [2.74, 1.87, 55.92], [2.73, 19.36, 55.71], [2.73, 18.55, 53.29], [2.73, 2.66, 53.45], [0.72, 1.92, 52.12], [0.72, 19.42, 52.08], [0.72, 18.62, 49.68], [0.72, 2.71, 49.72], [2.73, 1.92, 48.42], [2.73, 19.42, 48.39], [2.73, 18.62, 45.99], [2.73, 2.71, 46.03], [0.72, 1.92, 44.73], [0.72, 19.42, 44.7], [0.72, 18.62, 42.3], [0.72, 2.71, 42.34], [2.73, 1.83, 41.13], [2.73, 19.37, 40.98], [2.7, 18.48, 38.56], [2.65, 2.65, 38.72], [0.64, 1.44, 37.96], [0.7, 19.21, 37.22]], "largest_force_eV_per_A": 0.035}, "run_times": ["structure search with the learned potential PET-MAD and D3 (152 atoms): 194 s on 16 vCPUs (AMD EPYC).", "r²SCAN+rVV10 potentials and edges of a bulk crystal in our DFT code, 2 runs (4 to 10 atoms): 5 to 6 s each on 16 vCPUs (AMD EPYC, Intel Xeon).", "HSE06 band edges of a bulk crystal in our DFT code, 2 runs (4 to 10 atoms): 19 to 23 s each on 16 vCPUs (AMD EPYC, Intel Xeon).", "r²SCAN+rVV10 relaxation of a slab in our DFT code, 3 runs (72 to 152 atoms): 90 to 439 s each on 16 vCPUs (AMD EPYC).", "r²SCAN+rVV10 single point of a slab in our DFT code, 3 runs (72 to 152 atoms): 79 to 369 s each on 16 vCPUs (AMD EPYC)."]}